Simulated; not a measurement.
{"material": "Pbcn W₂C(010) on Pnma YAlO₃(110)", "family": "metals on semiconductors and insulators", "design": {"substrate": "YAlO3", "film": "W2C", "fit": 1}, "method": "One abrupt interface between two stoichiometric slabs in vacuum, at 0 K, with the film strained to the substrate. Indices are on the axes of each space group's standard setting. Each crystal was relaxed beforehand in r²SCAN+rVV10 in VASP. The learned potential PET-MAD ranked its faces and endings, and with D3 chose the arrangement, and but for magnetic metals and some other magnets set the film's thinning and inner displacements and each slab's far face, which DFT holds as they are. r²SCAN+rVV10 in our DFT code (PAW, 480 eV, dipole correction) relaxed up to 6 Å on each side of the interface, and the same atoms of each slab alone, for up to three pairs of endings. The values are those of the pair whose joined cell has the lowest energy in that DFT, once their unlike far faces are allowed for. The joined cells have the same atoms, and what one far face costs more than another is taken from single points of the same method, on slabs as wide as one repeat of the ending, which have those far faces, as the potential relaxed them, under the same top. Band edges are those of the unstrained bulk crystals in HSE06, plus any spin–orbit shift, lined up by the atoms' potentials in each slab's middle, and followed to the interface along any field there. The spin–orbit shifts of YAlO₃ are from r²SCAN in VASP.", "check_against_measurements": {"summary": "The barriers were compared with published measurements on 249 pairs, whatever face was measured and with a pair's two barriers related by its measured gap, and were 0.45 eV off for electrons and 0.53 for holes (root mean square), with the largest misses on wide gaps. Their differences between two substrates under one metal beat predicting none, though for electrons only narrowly without the gaps of over 5 eV, but those between two metals on one substrate didn't: they were 0.44 eV off against 0.38, though 70% of those measured at 0.2 eV or more had the right sign. The works were compared with those of 62 pairs, mostly from liquid drops on ceramics or glass and then raised by 28% (the median by which the solid metals' calculated surface energies exceed their liquids' measured surface tensions), and were 0.76 J/m² too high on average, most of all on nitrides, SiC and diamond, and their differences were worse than predicting none (1.04 against 0.54 J/m²). The dipole is unchecked. Where two metals' barriers were calculated to differ by 0.65 eV or more, the measured difference was typically a third of that, so a ranking of metals is the calculation's, and may not hold in real contacts. The 25 electron barriers that were calculated at 0.6 eV or less, with 1.5 eV or more for holes, were 0.5 eV too low on average. About a fifth of the library was added after this comparison: most of its magnets, ordered alloys and semimetals, every crystal of over 24 atoms, and those with Pr, Nd or a noble gas. Eleven electron barriers with those metals, seven of them Cr's, were then 0.77 eV off, or 0.43 without Cr on BN, which was 2.2 eV too low. Three more were stopped unfinished.", "properties": {"electron barrier": {"bar": "missed, with an error in a change of substrate of 0.63 eV, against a bar of 0.40 and 1.31 for predicting no change", "least_change_taken_as_resolved": "0.65 eV"}, "hole barrier": {"bar": "missed, with an error in a change of substrate of 0.80 eV, against a bar of 0.40 and 1.71 for predicting no change", "least_change_taken_as_resolved": "0.8 eV"}}, "failed": {"a barrier's change between two metals on one substrate": "an error of 0.44 eV, against a bar of 0.40 and 0.38 for predicting no change", "work of separation": "an error in a change of 1.04 J/m², against a bar of 0.45 and 0.54 for predicting no change"}}, "known_limit": "Against measurements of liquid metals on crystals with a gap, this method's works of separation did worse than predicting no change. They are those of ideal, clean faces, and can be many times the measured ones, above all on diamond, SiC and nitrides.", "warnings": ["Nothing tests how far the two crystals would react in time, or whether this interface could be grown. Other faces, endings or oxygen contents can give very different values."], "caution": "Some of these results are doubtful; see the notes after them.", "substrate": {"formula": "YAlO3", "space_group": "Pnma", "lattice_lengths_A": [5.308, 7.359, 5.168], "face": "(110)", "cells_in_the_ending": 1, "outer_planes_before_relaxing": "O₂, YO at 0.4 Å, Al₂ at 1.2 Å, YO₂ at 2.0 Å (the cut goes through a plane of YO₅, and leaves it partly filled, with O₂)", "on_the_relaxed_bare_face": "each element's outermost atom lies at a depth of 0.0 Å for O, 0.2 Å for Y and 1.1 Å for Al", "hse06_gap_eV": 7.35, "r2scan_rvv10_gap_without_spin_orbit_coupling_eV": 6.24, "spin_orbit_coupling_included": true, "bare_ionisation_energy_eV": 7.78, "bare_electron_affinity_eV": 0.43}, "film": {"formula": "W2C", "space_group": "Pbcn", "lattice_lengths_A": [4.705, 6.063, 5.194], "face": "(010)", "cells_in_the_ending": 1, "outer_planes_before_relaxing": "W₂C, W₂C at 1.5 Å", "on_the_relaxed_bare_face": "each element's outermost atom lies at a depth of 0.0 Å for C and 0.4 Å for W", "note": "The lattice lengths are the unstrained crystal's, and the bare levels the strained film's.", "bare_work_function_eV": 4.53}, "fit": "2 cells of W₂C(010) on 1 of YAlO₃(110), with [001] along [001], in 46.9 Å² and 138 atoms; the film is strained by −0.5% and −3.6% in the plane and +2.3% along its normal", "values": {"electron_barrier_eV": 2.56, "hole_barrier_eV": 4.79, "work_of_separation_J_per_m2": 2.3, "shortest_distance_across_A": 2.01, "interface_dipole_eV": 1.54}, "standard_errors": {}, "definitions": {"electron_barrier_eV": "The substrate's conduction edge less the Fermi level.", "hole_barrier_eV": "The Fermi level less the substrate's valence edge.", "work_of_separation_J_per_m2": "The energy to part the interface into two relaxed slabs, with the film still strained.", "shortest_distance_across_A": "The shortest distance between an atom of the substrate and one of the film.", "interface_dipole_eV": "How far joining raises the film's levels against the substrate's, from where a common vacuum level puts them."}, "search": ["the learned potential PET-MAD, with D3's dispersion, relaxed 64 placings of 4 pairs of endings, and has a work of separation of 2.45 J/m² for this one", "YAlO₃ ends, before relaxing and in one cell of its face, in O₂, YO at 0.4 Å, Al₂ at 1.2 Å, YO₂ at 2.0 Å (the cut goes through a plane of YO₅, and leaves it partly filled, with O₂)", "W₂C ends, before relaxing and in one cell of its face, in W₂C, W₂C at 1.5 Å"], "other_endings": ["in the same DFT with W₂C ending in W₂C, W₂C at 1.6 Å, which ranks 0.11 J/m² behind: electron barrier 2.51 eV, hole barrier 4.84 eV, dipole +1.87 eV and work of separation 2.37 J/m², with a bare work function of 4.80 eV for W₂C and W–O nearest across (its joined cell's furthest atom, of O, moved 0.34 Å)", "in the same DFT with YAlO₃ ending in YO, O₂ at 0.5 Å, Al₂ at 1.3 Å, YO₂ at 2.1 Å (the cut goes through a plane of Y₂O₄, and leaves it partly filled, with YO₂) and W₂C ending in W₂C, W₂C at 1.6 Å, which ranks 0.19 J/m² behind: electron barrier 2.96 eV, hole barrier 4.40 eV, dipole +1.82 eV and work of separation 2.33 J/m², with a bare ionisation energy of 7.38 eV for YAlO₃, a bare work function of 4.80 eV for W₂C and W–O nearest across (its joined cell's furthest atom, of O, moved 2.16 Å; less sure, for a rearranged joined cell)"], "bonding": "shortest distance across 2.01 Å (W–O, the film's atom first); contacts within 1.17 times their covalent radii and 0.7 Å of both atoms' shortest: W–O 6.4 per nm² at 2.01–2.18 Å, C–Y 2.1 per nm² at 2.34 Å", "structure": {"cell_A": [[5.168, 0.0, 0.0], [0.0, 9.073, 0.0], [0.0, 0.0, 46.08]], "symbols": "O O Y O Al Al O Y O O O O Y O Al Al O Y O O O O Y O Al Al O Y O O O O Y O Al Al O Y O O O O Y O Al Al O Y O O O O Y O Al Al O Y O O O O Y O Al Al O Y O O O O Y O Al Al O Y O O O O Y O Al Al O Y O O W W C C W W W W C C W W W W C C W W W W C C W W W W C C W W W W C C W W W W C C W W W W C C W W", "substrate_atoms": 90, "positions_from_the_learned_potential_A": [[2.15, 6.54, 7.03], [4.31, 8.33, 7.25], [0.05, 6.35, 7.24], [4.18, 4.31, 7.27], [0.05, 3.44, 8.34], [2.79, 7.78, 8.12], [1.38, 2.34, 8.59], [0.0, 0.43, 8.91], [0.61, 4.95, 9.12], [3.74, 6.67, 9.23], [1.11, 7.57, 9.19], [2.96, 0.23, 9.23], [2.78, 4.7, 9.15], [4.06, 2.68, 9.47], [2.51, 1.8, 10.15], [0.07, 6.34, 10.28], [1.03, 0.92, 10.93], [2.52, 8.02, 11.1], [2.13, 3.39, 11.1], [4.14, 5.14, 11.29], [1.53, 6.01, 11.37], [4.73, 7.77, 11.41], [5.09, 3.11, 11.56], [3.63, 1.17, 11.67], [5.16, 0.24, 12.38], [2.58, 4.79, 12.32], [1.52, 8.41, 13.08], [0.06, 6.43, 13.23], [0.43, 1.8, 13.37], [3.65, 3.61, 13.45], [1.07, 4.4, 13.46], [3.01, 6.21, 13.55], [2.64, 1.57, 13.68], [4.1, 8.67, 13.83], [2.58, 7.76, 14.53], [0.0, 3.23, 14.53], [1.07, 6.86, 15.23], [2.52, 4.88, 15.38], [2.15, 0.25, 15.52], [4.1, 2.06, 15.61], [1.52, 2.85, 15.61], [4.74, 4.65, 15.7], [5.11, 0.02, 15.83], [3.65, 7.11, 15.98], [0.0, 6.21, 16.68], [2.58, 1.67, 16.68], [1.52, 5.31, 17.39], [0.06, 3.33, 17.54], [0.43, 7.77, 17.67], [3.65, 0.5, 17.76], [1.07, 1.29, 17.76], [3.01, 3.1, 17.85], [2.64, 7.54, 17.98], [4.1, 5.56, 18.13], [2.58, 4.66, 18.84], [0.0, 0.12, 18.84], [1.07, 3.75, 19.54], [2.52, 1.78, 19.69], [2.15, 6.22, 19.82], [4.1, 8.02, 19.91], [1.52, 8.81, 19.92], [4.74, 1.55, 20.0], [5.11, 5.99, 20.14], [3.65, 4.01, 20.29], [0.01, 3.11, 20.98], [2.58, 7.63, 21.0], [1.54, 2.19, 21.71], [0.06, 0.25, 21.8], [0.42, 4.66, 21.95], [3.61, 6.44, 22.07], [1.02, 7.3, 22.09], [3.02, 9.04, 22.24], [2.63, 4.4, 22.23], [4.14, 2.43, 22.48], [2.62, 1.55, 23.19], [5.12, 6.06, 23.11], [1.07, 0.67, 23.89], [2.44, 7.75, 24.07], [2.17, 3.1, 24.13], [4.07, 4.8, 24.21], [1.47, 5.74, 24.12], [4.62, 7.46, 24.31], [5.1, 2.85, 24.56], [3.73, 0.93, 24.74], [5.12, 8.99, 25.08], [2.44, 4.59, 25.14], [1.17, 8.22, 26.07], [0.05, 6.14, 26.19], [1.0, 4.09, 26.14], [2.97, 5.84, 26.27], [3.43, 8.3, 38.69], [0.27, 1.66, 38.69], [1.84, 0.44, 39.05], [4.43, 0.44, 37.41], [2.73, 1.65, 37.4], [0.97, 8.31, 37.4], [0.11, 1.55, 35.79], [3.59, 8.41, 35.79], [1.85, 2.71, 35.79], [4.43, 2.71, 34.28], [0.99, 8.41, 34.27], [2.71, 1.54, 34.28], [3.57, 8.35, 32.71], [0.13, 1.61, 32.7], [1.85, 0.45, 32.7], [4.44, 0.46, 31.19], [2.7, 1.61, 31.19], [0.99, 8.34, 31.21], [0.13, 1.5, 29.55], [3.58, 8.41, 29.64], [1.83, 2.71, 29.59], [4.37, 2.66, 27.83], [0.93, 8.42, 28.2], [2.84, 1.46, 28.32], [3.43, 3.76, 38.69], [0.27, 6.19, 38.69], [1.84, 4.97, 39.05], [4.43, 4.98, 37.41], [2.73, 6.19, 37.4], [0.97, 3.77, 37.4], [0.11, 6.08, 35.79], [3.59, 3.88, 35.79], [1.85, 7.25, 35.79], [4.43, 7.25, 34.28], [0.99, 3.88, 34.27], [2.71, 6.08, 34.28], [3.56, 3.81, 32.7], [0.12, 6.14, 32.69], [1.84, 4.97, 32.7], [4.42, 4.96, 31.17], [2.7, 6.14, 31.21], [0.98, 3.8, 31.19], [0.15, 6.02, 29.55], [3.55, 3.9, 29.54], [1.83, 7.27, 29.63], [4.39, 7.36, 28.03], [0.84, 3.82, 28.19], [2.81, 6.09, 28.25]], "relaxed_positions_A": [[2.15, 6.54, 7.03], [4.31, 8.33, 7.25], [0.05, 6.35, 7.24], [4.18, 4.31, 7.27], [0.05, 3.44, 8.34], [2.79, 7.78, 8.12], [1.38, 2.34, 8.59], [0.0, 0.43, 8.91], [0.61, 4.95, 9.12], [3.74, 6.67, 9.23], [1.11, 7.57, 9.19], [2.96, 0.23, 9.23], [2.78, 4.7, 9.15], [4.06, 2.68, 9.47], [2.51, 1.8, 10.15], [0.07, 6.34, 10.28], [1.03, 0.92, 10.93], [2.52, 8.02, 11.1], [2.13, 3.39, 11.1], [4.14, 5.14, 11.29], [1.53, 6.01, 11.37], [4.73, 7.77, 11.41], [5.09, 3.11, 11.56], [3.63, 1.17, 11.67], [5.16, 0.24, 12.38], [2.58, 4.79, 12.32], [1.52, 8.41, 13.08], [0.06, 6.43, 13.23], [0.43, 1.8, 13.37], [3.65, 3.61, 13.45], [1.07, 4.4, 13.46], [3.01, 6.21, 13.55], [2.64, 1.57, 13.68], [4.1, 8.67, 13.83], [2.58, 7.76, 14.53], [0.0, 3.23, 14.53], [1.07, 6.86, 15.23], [2.52, 4.88, 15.38], [2.15, 0.25, 15.52], [4.1, 2.06, 15.61], [1.52, 2.85, 15.61], [4.74, 4.65, 15.7], [5.11, 0.02, 15.83], [3.65, 7.11, 15.98], [0.0, 6.21, 16.68], [2.58, 1.67, 16.68], [1.52, 5.31, 17.39], [0.06, 3.33, 17.54], [0.43, 7.77, 17.67], [3.65, 0.5, 17.76], [1.07, 1.29, 17.76], [3.01, 3.1, 17.85], [2.64, 7.54, 17.98], [4.1, 5.56, 18.13], [2.58, 4.66, 18.84], [0.0, 0.12, 18.84], [1.07, 3.75, 19.54], [2.52, 1.78, 19.69], [2.15, 6.22, 19.82], [4.1, 8.02, 19.91], [1.52, 8.81, 19.92], [4.74, 1.55, 20.0], [5.11, 5.99, 20.14], [3.65, 4.01, 20.29], [0.01, 3.1, 21.01], [2.58, 7.63, 21.02], [1.55, 2.19, 21.69], [0.07, 0.25, 21.82], [0.43, 4.67, 21.94], [3.62, 6.43, 22.06], [1.02, 7.29, 22.07], [3.02, 9.04, 22.22], [2.64, 4.39, 22.25], [4.15, 2.43, 22.49], [2.63, 1.54, 23.2], [5.13, 6.05, 23.11], [1.09, 0.67, 23.88], [2.46, 7.75, 24.09], [2.15, 3.09, 24.13], [4.09, 4.78, 24.21], [1.49, 5.73, 24.09], [4.62, 7.45, 24.3], [5.1, 2.81, 24.65], [3.74, 0.89, 24.69], [5.14, 8.98, 25.07], [2.44, 4.59, 25.14], [1.22, 8.16, 26.01], [0.06, 6.15, 26.18], [0.99, 4.12, 26.15], [2.97, 5.84, 26.26], [3.46, 8.34, 38.68], [0.29, 1.7, 38.67], [1.87, 0.48, 39.04], [4.46, 0.48, 37.39], [2.76, 1.69, 37.39], [0.99, 8.35, 37.39], [0.13, 1.59, 35.78], [3.61, 8.45, 35.78], [1.87, 2.75, 35.78], [4.46, 2.75, 34.27], [1.01, 8.45, 34.26], [2.73, 1.58, 34.26], [3.6, 8.38, 32.7], [0.15, 1.65, 32.69], [1.88, 0.49, 32.68], [4.47, 0.49, 31.17], [2.73, 1.67, 31.19], [1.02, 8.38, 31.19], [0.15, 1.54, 29.55], [3.61, 8.46, 29.6], [1.87, 2.75, 29.58], [4.38, 2.68, 27.82], [0.98, 8.48, 28.16], [2.82, 1.53, 28.28], [3.46, 3.8, 38.68], [0.29, 6.23, 38.67], [1.87, 5.01, 39.04], [4.46, 5.02, 37.39], [2.76, 6.23, 37.39], [0.99, 3.81, 37.39], [0.13, 6.12, 35.78], [3.61, 3.92, 35.78], [1.87, 7.29, 35.78], [4.46, 7.29, 34.27], [1.01, 3.91, 34.26], [2.73, 6.12, 34.26], [3.6, 3.86, 32.7], [0.15, 6.17, 32.7], [1.87, 5.01, 32.67], [4.46, 5.01, 31.14], [2.74, 6.19, 31.19], [1.02, 3.83, 31.17], [0.18, 6.07, 29.53], [3.59, 3.95, 29.53], [1.85, 7.31, 29.58], [4.43, 7.39, 27.99], [0.85, 3.82, 28.19], [2.84, 6.12, 28.25]], "largest_force_eV_per_A": 0.036}, "notes_on_the_results": {"warnings": ["YAlO₃'s bare levels, and so the dipole, are those of its partly filled plane, and may be far from a real surface's. So may the line-up, where the crystals hardly bond.", "The comparison with measurements ranked the pairs of endings by their works of separation less the learned potential's costs of cutting their faces, and wasn't repeated with this ranking."]}, "run_times": ["structure search with the learned potential PET-MAD and D3 (138 atoms): 291 s on 16 vCPUs (Intel Xeon).", "r²SCAN+rVV10 potentials and edges of a bulk crystal in our DFT code (20 atoms): 11 s on 16 vCPUs (AMD EPYC).", "HSE06 band edges of a bulk crystal in our DFT code (20 atoms): 8 s on 16 vCPUs (AMD EPYC).", "r²SCAN+rVV10 relaxation of a slab in our DFT code, 7 runs (48 to 138 atoms): 59 to 765 s each on 16 vCPUs (AMD EPYC, Intel Xeon).", "r²SCAN+rVV10 single point of a slab in our DFT code, 7 runs (48 to 138 atoms): 57 to 579 s each on 16 vCPUs (AMD EPYC, Intel Xeon).", "r²SCAN+rVV10 single points of two or three slabs that differ in their far faces, for the ranking, in our DFT code, 2 runs (24 to 90 atoms): 104 to 269 s each on 16 vCPUs (Intel Xeon).", "HSE06 band edges of YAlO₃, at listed points and over the zone, in our DFT code (20 atoms): 14 s on 16 vCPUs (AMD EPYC)."]}